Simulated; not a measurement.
{"series": "Adsorption of H2S on GaN(0001)", "what_changes": "how the surface is ended", "about": "These values are gathered from the members' own records, and the series may have further members that aren't given here. A pair of members is compared in the methods that have both. The methods disagree on it if two put it in opposite orders, each by more than any stated margin, and it's otherwise too close to tell if one is within that margin. Signs are counted likewise. A percentage is null where the mean size is within the margin. Agreement between methods doesn't show that they're right.", "quantities": [{"quantity": "adsorption energy, in eV", "methods_and_checks": ["Plane-wave PAW DFT, with one adsorbate in a periodic slab's cell. A learned potential proposed the poses, r²SCAN+rVV10 relaxed the best, and the other functionals took its lowest structure, which they relaxed again on metals and left as it was elsewhere, so another form may be lower in them. Each value is for the lowest structure found in which the adsorbate stays whole, counted from the clean slab and the free adsorbate, and is negative for binding. A member that reacted in every start, or in effect in its lowest structure, is missing. Reactions weren't searched for and no barrier was calculated, so a member with no remark on a lower product may be only metastable too. Members can also differ in their cell, as each one's coverage shows, and unlike surfaces in their slab's thickness and in how fully they're ended."], "members": [{"member": "GaN(0001), with three Cl for every four top Ga atoms", "note": "1.0 per nm²; S bonded to the surface's Ga at 2.37 Å, hydrogen-bonded, with 3 Ga–Cl bonds of the slab opened; its class is unchecked against measurements", "r²SCAN+rVV10": -0.45, "rev-vdW-DF2": -0.28, "RPBE-D3": -0.36, "HSE06-D3": -0.61, "ωB97M-V": -0.41}, {"member": "GaN(0001), with three F for every four top Ga atoms", "note": "1.0 per nm²; S bonded to the surface's Ga at 2.37 Å, hydrogen-bonded, with 2 Ga–F bonds of the slab opened; its class is unchecked against measurements", "r²SCAN+rVV10": -1.59, "rev-vdW-DF2": -1.42, "RPBE-D3": -1.46, "HSE06-D3": -1.68, "ωB97M-V": -1.48}, {"member": "GaN(0001), with H on three in four of the top Ga atoms", "note": "1.0 per nm²; S bonded to the surface's Ga at 2.46 Å; its class is unchecked against measurements", "r²SCAN+rVV10": -1.27, "rev-vdW-DF2": -1.12, "RPBE-D3": -1.14, "HSE06-D3": -1.34, "ωB97M-V": -1.24}, {"member": "GaN(0001), with NH₂ on three in four of the top Ga atoms and NH₃ on the rest", "note": "1.0 per nm²; hydrogen-bonded; its class is unchecked against measurements", "r²SCAN+rVV10": -0.26, "rev-vdW-DF2": -0.22, "RPBE-D3": -0.27, "HSE06-D3": -0.28, "ωB97M-V": -0.24}, {"member": "GaN(0001), with OH on three in four of the top Ga atoms and H₂O on the rest", "note": "1.0 per nm²; hydrogen-bonded; counted from a metastable form of the clean slab; its class is unchecked against measurements", "r²SCAN+rVV10": -0.38, "rev-vdW-DF2": -0.36, "RPBE-D3": -0.36, "HSE06-D3": -0.41, "ωB97M-V": -0.29}], "agreement": {"margin": 0.05, "all methods": {"on_each_member's_sign": {"agree": 5, "disagree": 0}, "on_each_pair's_order": {"agree": 8, "disagree": 1, "too_close_to_tell": 1}}, "rev-vdW-DF2 against r²SCAN+rVV10": {"on_each_member's_sign": {"agree": 5, "disagree": 0}, "on_each_pair's_order": {"agree": 9, "disagree": 1}, "mean_difference": 0.11, "mean_absolute_difference_as_percent_of_the_mean_size": 13.9, "mean_absolute_difference_in_changes_between_members_as_percent_of_their_mean_size": 12.1}, "RPBE-D3 against r²SCAN+rVV10": {"on_each_member's_sign": {"agree": 5, "disagree": 0}, "on_each_pair's_order": {"agree": 9, "disagree": 0, "too_close_to_tell": 1}, "mean_difference": 0.072, "mean_absolute_difference_as_percent_of_the_mean_size": 9.6, "mean_absolute_difference_in_changes_between_members_as_percent_of_their_mean_size": 11.0}, "HSE06-D3 against r²SCAN+rVV10": {"on_each_member's_sign": {"agree": 5, "disagree": 0}, "on_each_pair's_order": {"agree": 10, "disagree": 0}, "mean_difference": -0.074, "mean_absolute_difference_as_percent_of_the_mean_size": 9.4, "mean_absolute_difference_in_changes_between_members_as_percent_of_their_mean_size": 9.6}, "ωB97M-V against r²SCAN+rVV10": {"on_each_member's_sign": {"agree": 5, "disagree": 0}, "on_each_pair's_order": {"agree": 9, "disagree": 0, "too_close_to_tell": 1}, "mean_difference": 0.058, "mean_absolute_difference_as_percent_of_the_mean_size": 7.3, "mean_absolute_difference_in_changes_between_members_as_percent_of_their_mean_size": 6.8}}}]}